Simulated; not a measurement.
{"material": "P2₁/m Pt₆Si₅(001) on P-6m2 InSe(0001)", "family": "metals on semiconductors and insulators", "design": {"substrate": "InSe P-6m2", "film": "Pt6Si5", "fit": 1}, "method": "One abrupt interface between two stoichiometric slabs in vacuum, at 0 K, with the film strained to the substrate. Indices are on the axes of each space group's standard setting. Each crystal was relaxed beforehand in r²SCAN+rVV10 in VASP. The learned potential PET-MAD ranked its faces and endings, and with D3 chose the arrangement, and but for magnetic metals and some other magnets set the film's thinning and inner displacements and each slab's far face, which DFT holds as they are. r²SCAN+rVV10 in our DFT code (PAW, 480 eV, dipole correction) relaxed up to 6 Å on each side of the interface, and the same atoms of each slab alone, for up to three pairs of endings. The values are those of the pair with the highest work of separation less the cost of its two cuts, which is the potential's less what the bare slabs gain in DFT. Band edges are those of the unstrained bulk crystals in HSE06, plus any spin–orbit shift from r²SCAN in VASP, lined up by the atoms' potentials in each slab's middle, and followed to the interface along any field there.", "check_against_measurements": {"summary": "The barriers were compared with published measurements on 249 pairs, whatever face was measured and with a pair's two barriers related by its measured gap, and were 0.45 eV off for electrons and 0.53 for holes (root mean square), with the largest misses on wide gaps. Their differences between two substrates under one metal beat predicting none, though for electrons only narrowly without the gaps of over 5 eV, but those between two metals on one substrate didn't: they were 0.44 eV off against 0.38, though 70% of those measured at 0.2 eV or more had the right sign. The works were compared with those of 62 pairs, mostly from liquid drops on ceramics or glass and then raised by 28% (the median by which the solid metals' calculated surface energies exceed their liquids' measured surface tensions), and were 0.76 J/m² too high on average, most of all on nitrides, SiC and diamond, and their differences were worse than predicting none (1.04 against 0.54 J/m²). The dipole is unchecked. Where two metals' barriers were calculated to differ by 0.65 eV or more, the measured difference was typically a third of that, so a ranking of metals is the calculation's, and may not hold in real contacts. The 25 electron barriers that were calculated at 0.6 eV or less, with 1.5 eV or more for holes, were 0.5 eV too low on average. About a fifth of the library was added after this comparison: most of its magnets, ordered alloys and semimetals, every crystal of over 24 atoms, and those with Pr, Nd or a noble gas. Eleven electron barriers with those metals, seven of them Cr's, were then 0.77 eV off, or 0.43 without Cr on BN, which was 2.2 eV too low. Three more were stopped unfinished.", "properties": {"electron barrier": {"bar": "missed, with an error in a change of substrate of 0.63 eV, against a bar of 0.40 and 1.31 for predicting no change", "least_change_taken_as_resolved": "0.65 eV"}, "hole barrier": {"bar": "missed, with an error in a change of substrate of 0.80 eV, against a bar of 0.40 and 1.71 for predicting no change", "least_change_taken_as_resolved": "0.8 eV"}}, "failed": {"a barrier's change between two metals on one substrate": "an error of 0.44 eV, against a bar of 0.40 and 0.38 for predicting no change", "work of separation": "an error in a change of 1.04 J/m², against a bar of 0.45 and 0.54 for predicting no change"}}, "known_limit": "Against measurements of liquid metals on crystals with a gap, this method's works of separation did worse than predicting no change. They are those of ideal, clean faces, and can be many times the measured ones, above all on diamond, SiC and nitrides.", "warnings": ["Nothing tests how far the two crystals would react in time, or whether this interface could be grown. Other faces, endings or oxygen contents can give very different values."], "caution": "Some of these results are doubtful; see the notes after them.", "substrate": {"formula": "InSe", "space_group": "P-6m2", "lattice_lengths_A": [4.026, 4.026, 16.891], "face": "(0001)", "cells_in_the_ending": 1, "outer_planes_before_relaxing": "Se, In at 1.3 Å", "on_the_relaxed_bare_face": "each element's outermost atom lies at a depth of 0.0 Å for Se and 1.3 Å for In", "hse06_gap_eV": 1.1, "r2scan_rvv10_gap_without_spin_orbit_coupling_eV": 0.79, "spin_orbit_coupling_included": true, "bare_ionisation_energy_eV": 5.66, "bare_electron_affinity_eV": 4.56}, "film": {"formula": "Pt6Si5", "space_group": "P2_1/m", "lattice_lengths_A": [6.174, 3.518, 15.455], "face": "(001)", "cells_in_the_ending": 1, "outer_planes_before_relaxing": "Pt, PtSi at 0.4 Å, Si at 1.7 Å, PtSi at 2.6 Å", "on_the_relaxed_bare_face": "each element's outermost atom lies at a depth of 0.0 Å for Pt and 0.0 Å for Si", "note": "The lattice lengths are the unstrained crystal's, and the bare levels the strained film's.", "bare_work_function_eV": 5.21}, "fit": "2 cells of Pt₆Si₅(001) on 3 of InSe(0001), with [1-10] along [1-100], in 42.1 Å² and 92 atoms; the film is strained by −0.9% and −2.2% in the plane and +1.4% along its normal", "values": {"electron_barrier_eV": -0.07, "hole_barrier_eV": 1.17, "work_of_separation_J_per_m2": 0.59, "shortest_distance_across_A": 2.53, "interface_dipole_eV": 0.72}, "standard_errors": {"electron_barrier_eV": 0.2, "hole_barrier_eV": 0.2, "interface_dipole_eV": 0.2}, "definitions": {"electron_barrier_eV": "The substrate's conduction edge less the Fermi level.", "hole_barrier_eV": "The Fermi level less the substrate's valence edge.", "work_of_separation_J_per_m2": "The energy to part the interface into two relaxed slabs, with the film still strained.", "shortest_distance_across_A": "The shortest distance between an atom of the substrate and one of the film.", "interface_dipole_eV": "How far joining raises the film's levels against the substrate's, from where a common vacuum level puts them.", "standard_errors": "Rough allowances for tied endings, a field in a slab, charge in r²SCAN's bands or a semimetal's gap on the k-mesh. They aren't statistical, and leave out the method's own error."}, "search": ["the learned potential PET-MAD, with D3's dispersion, relaxed 32 placings of 3 pairs of endings, and has a work of separation of 0.77 J/m² for this one", "InSe ends, before relaxing and in one cell of its face, in Se, In at 1.3 Å", "Pt₆Si₅ ends, before relaxing and in one cell of its face, in Pt, PtSi at 0.4 Å, Si at 1.7 Å, PtSi at 2.6 Å"], "other_endings": ["in the same DFT with Pt₆Si₅ ending in PtSi, Pt at 0.4 Å, Pt at 2.0 Å, PtSi at 2.3 Å, which ranks 0.11 J/m² behind: electron barrier −0.01 eV, hole barrier 1.11 eV, dipole +0.62 eV and work of separation 0.56 J/m², with a bare work function of 5.17 eV for Pt₆Si₅ and Pt–Se nearest across (its joined cell's furthest atom, of Pt, moved 0.47 Å; less sure, for charge in r²SCAN's own bands and a negative barrier)", "in the same DFT with Pt₆Si₅ ending in Si, PtSi at 0.8 Å, Pt₂ at 2.5 Å, which ranks 0.36 J/m² behind: electron barrier 0.12 eV, hole barrier 0.98 eV, dipole +0.43 eV and work of separation 0.32 J/m², with a bare work function of 5.11 eV for Pt₆Si₅ and Si–Se nearest across (its joined cell's furthest atom, of Si, moved 0.47 Å; less sure, for charge in r²SCAN's own bands)"], "bonding": "shortest distance across 2.53 Å (Pt–Se, the film's atom first); contacts within 1.17 times their covalent radii and 0.7 Å of both atoms' shortest: Pt–Se 7.1 per nm² at 2.53–2.77 Å", "structure": {"cell_A": [[0.0, 6.973, 0.0], [-6.039, -3.487, 0.0], [0.0, 0.0, 60.48]], "symbols": "Se In In Se Se In In Se Se In In Se Se In In Se Se In In Se Se In In Se Se In In Se Se In In Se Se In In Se Se In In Se Se In In Se Se In In Se Pt Si Pt Si Pt Si Pt Pt Si Si Pt Pt Si Si Pt Pt Si Pt Si Pt Si Pt Pt Si Pt Si Pt Si Pt Pt Si Si Pt Pt Si Si Pt Pt Si Pt Si Pt Si Pt", "substrate_atoms": 48, "positions_from_the_learned_potential_A": [[-4.02, 0.01, 6.81], [-4.02, 2.33, 8.09], [-4.03, 2.32, 10.88], [-4.03, -0.0, 12.14], [-2.01, 1.16, 15.26], [-4.03, -0.0, 16.53], [-4.03, -0.0, 19.32], [-2.01, 1.16, 20.59], [-4.03, -0.0, 23.71], [-4.03, 2.32, 24.98], [-4.03, 2.32, 27.77], [-4.03, -0.0, 29.03], [-2.01, 1.16, 32.16], [-4.03, 0.0, 33.46], [-3.96, -0.04, 36.37], [-1.86, 1.25, 37.51], [-6.03, -3.48, 6.81], [-6.03, -1.16, 8.09], [0.0, 2.32, 10.88], [0.0, 0.0, 12.14], [-4.03, -2.32, 15.26], [0.0, 0.0, 16.53], [0.0, 0.0, 19.32], [-4.03, -2.32, 20.59], [0.0, 0.0, 23.71], [0.0, 2.32, 24.98], [0.0, 2.32, 27.77], [0.0, 0.0, 29.03], [-4.03, -2.32, 32.16], [-0.01, -0.0, 33.39], [-5.96, 3.44, 36.19], [-3.93, 4.46, 37.54], [-2.01, 3.49, 6.81], [-2.01, -1.16, 8.09], [-2.01, 5.81, 10.88], [-2.01, 3.49, 12.14], [0.0, 4.65, 15.26], [-2.01, 3.49, 16.53], [-2.01, 3.49, 19.32], [0.0, 4.65, 20.59], [-2.01, 3.49, 23.71], [-2.01, 5.81, 24.98], [-2.01, 5.81, 27.77], [-2.01, 3.49, 29.03], [0.0, 4.65, 32.16], [-2.01, 3.49, 33.36], [-1.89, 3.5, 36.11], [-0.02, 4.66, 37.64], [-1.13, 1.41, 53.67], [-2.99, 4.64, 53.52], [-0.72, 4.19, 53.46], [-5.77, -1.02, 52.08], [-0.47, 0.26, 51.16], [-1.08, 4.81, 51.22], [-5.83, -0.91, 49.62], [-2.43, 3.65, 49.51], [-0.58, 0.47, 48.69], [-0.59, 3.96, 47.81], [-5.48, -1.5, 46.85], [-2.79, 4.27, 46.78], [-1.64, 2.3, 45.82], [-1.65, 5.79, 44.93], [-5.91, -0.89, 44.11], [-2.47, 3.68, 44.0], [-1.19, 1.44, 42.38], [-1.75, 5.96, 42.44], [-2.51, 3.72, 41.57], [-1.72, 1.99, 40.07], [-5.44, -1.66, 40.29], [-1.12, 4.82, 39.96], [-4.15, -0.33, 53.67], [-6.01, 2.9, 53.52], [-3.73, 2.44, 53.46], [-2.75, 0.73, 52.08], [-3.49, -1.48, 51.16], [-4.1, 3.07, 51.22], [-2.81, 0.84, 49.62], [-5.45, 1.91, 49.51], [-3.6, -1.28, 48.69], [-3.61, 2.22, 47.81], [-2.46, 0.24, 46.85], [-5.81, 2.53, 46.78], [-4.66, 0.56, 45.82], [-4.67, 4.05, 44.93], [-2.78, 0.86, 44.11], [-5.43, 1.94, 44.0], [-4.24, -0.15, 42.49], [-4.77, -2.64, 42.45], [-5.5, 2.17, 41.54], [-4.52, 0.47, 40.2], [-2.35, -0.25, 40.21], [-4.18, 3.38, 39.92]], "relaxed_positions_A": [[-4.02, 0.01, 6.81], [-4.02, 2.33, 8.09], [-4.03, 2.32, 10.88], [-4.03, 0.0, 12.14], [-2.01, 1.16, 15.26], [-4.03, 0.0, 16.53], [-4.03, 0.0, 19.32], [-2.01, 1.16, 20.59], [-4.03, 0.0, 23.71], [-4.03, 2.32, 24.98], [-4.03, 2.32, 27.77], [-4.03, 0.0, 29.03], [-2.01, 1.16, 32.16], [-4.03, 0.0, 33.53], [-4.08, -0.07, 36.49], [-1.92, 1.28, 37.48], [-6.03, -3.48, 6.81], [-6.03, -1.16, 8.09], [0.0, 2.32, 10.88], [0.0, 0.0, 12.14], [-4.03, -2.32, 15.26], [0.0, 0.0, 16.53], [0.0, 0.0, 19.32], [-4.03, -2.32, 20.59], [0.0, 0.0, 23.71], [0.0, 2.32, 24.98], [0.0, 2.32, 27.77], [0.0, 0.0, 29.03], [-4.03, -2.32, 32.16], [-0.0, -0.0, 33.38], [-6.08, 3.45, 36.16], [-4.04, 4.35, 37.56], [-2.01, 3.49, 6.81], [-2.01, -1.16, 8.09], [-2.01, 5.81, 10.88], [-2.01, 3.49, 12.14], [0.0, 4.65, 15.26], [-2.01, 3.49, 16.53], [-2.01, 3.49, 19.32], [0.0, 4.65, 20.59], [-2.01, 3.49, 23.71], [-2.01, 5.81, 24.98], [-2.01, 5.81, 27.77], [-2.01, 3.49, 29.03], [0.0, 4.65, 32.16], [-2.01, 3.49, 33.34], [-2.03, 3.49, 36.08], [-0.21, 4.7, 37.61], [-1.1, 1.42, 53.68], [-2.96, 4.65, 53.53], [-0.69, 4.19, 53.48], [-5.74, -1.01, 52.09], [-0.44, 0.27, 51.17], [-1.05, 4.82, 51.24], [-5.8, -0.9, 49.64], [-2.4, 3.66, 49.53], [-0.55, 0.47, 48.71], [-0.56, 3.97, 47.82], [-5.45, -1.49, 46.87], [-2.76, 4.28, 46.79], [-1.61, 2.31, 45.83], [-1.63, 5.8, 44.95], [-5.89, -0.9, 44.12], [-2.43, 3.71, 44.01], [-1.12, 1.41, 42.39], [-1.73, 5.96, 42.45], [-2.46, 3.74, 41.59], [-1.6, 2.05, 40.12], [-5.34, -1.67, 40.31], [-1.09, 4.87, 39.97], [-4.12, -0.33, 53.68], [-5.98, 2.91, 53.53], [-3.71, 2.45, 53.48], [-2.72, 0.73, 52.09], [-3.46, -1.48, 51.17], [-4.07, 3.07, 51.24], [-2.78, 0.84, 49.64], [-5.42, 1.91, 49.53], [-3.57, -1.27, 48.71], [-3.58, 2.22, 47.82], [-2.43, 0.25, 46.87], [-5.78, 2.53, 46.79], [-4.63, 0.57, 45.83], [-4.65, 4.06, 44.95], [-2.74, 0.88, 44.12], [-5.42, 1.94, 44.02], [-4.22, -0.15, 42.53], [-4.72, -2.66, 42.47], [-5.48, 2.15, 41.58], [-4.48, 0.46, 40.25], [-2.29, -0.17, 40.21], [-4.13, 3.34, 39.95]], "largest_force_eV_per_A": 0.073}, "notes_on_the_results": {"warnings": ["The Fermi level has reached r²SCAN's own conduction band, whose carriers hold it back, so the barriers are less sure. The edges are read just behind the relaxed atoms.", "A negative barrier's size isn't reliable, since the edges were corrected after the charge had settled, and the k-mesh misses the band's extremum. It means that there is little or no barrier, and that the other is about the gap."]}, "run_times": ["structure search with the learned potential PET-MAD and D3 (92 atoms): 162 s on 16 vCPUs (AMD EPYC).", "r²SCAN+rVV10 potentials and edges of a bulk crystal in our DFT code (8 atoms): 7 s on 16 vCPUs (AMD EPYC).", "HSE06 band edges of a bulk crystal in our DFT code (8 atoms): 10 s on 16 vCPUs (AMD EPYC).", "r²SCAN+rVV10 relaxation of a slab in our DFT code, 7 runs (44 to 92 atoms): 61 to 780 s each on 16 vCPUs (AMD EPYC).", "r²SCAN+rVV10 single point of a slab in our DFT code, 7 runs (44 to 92 atoms): 57 to 716 s each on 16 vCPUs (AMD EPYC, Intel Xeon)."]}